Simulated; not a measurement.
{"film": "amorphous InGaZnO₄ of low density (5.53 g/cm³)", "defect": "one added F", "series": "Added F atoms in amorphous InGaZnO₄ of low density (5.53 g/cm³), from site to site", "method": "Plane-wave PAW DFT in our DFT code, at the one k-point (¼, ¼, ¼) and at the film's own fixed lattice. r²SCAN found the structures, with the middle of a smooth cutoff at 330 eV in the searches and then at 540 eV. HSE06, DD-PBE0 and HISS are single points at those structures, at 510 eV. DD-PBE0 has 1/ε∞ = 0.292 of exact exchange, by the film's calculated ε∞, and HISS is a double range-separated hybrid. An even number of electrons was relaxed without spin, and then tested for a lower magnetic state in r²SCAN, but not in the hybrids. \"HSE06, relaxed\" is no single point, but has each structure converged again in HSE06. At each charge DFT relaxed starting structures about the site. Where a first round of those gave a form of the wanted sort, with an even number of electrons, a learned potential proposed more. The lowest form of that sort was taken, which needn't be the lowest in the cell. Where hops were searched, it then settled, step by step, into any lower minimum that it reaches with its charge kept, either over less than 0.2 eV or, if that minimum is no hop away, by a way no higher than its lowest hop. The film wasn't annealed about it. Only the ion F⁻ was searched, between the film's atoms or in the place of an O that it pushes out. The first starts lay within about 3.5 Å of the chosen O, and were followed wherever they relaxed to. A hop moves the defect by over 1.5 Å, or changes which anions are bonded to each other. It keeps its charge all the way, and in r²SCAN has a barrier back of at least 0.15 eV. Ways on which the charge leaves for a band weren't aimed at, and don't count. A move of under 2.5 Å counts only if the ion both loses a metal and gains one. Changing places with an O was hardly searched. A hop may only cross the void that it's in, and leaving that can take several times as much, so the lowest doesn't show how mobile it is. A hop's barrier is r²SCAN's highest saddle over the start, with no zero-point energy or correction for images. Where it has several, those within 0.1 eV of that one were tested too, and some lower ones, as where its prefactor is large. Its rate adds the waiting time over any of them that lengthens the wait by a quarter or more in some method. An untested one may still be the slowest. A rate is along that one way, and counts no time in any minimum but the start. A hop's end may fall further. A single hop may be undone, so these aren't the activation energies of diffusion. Climbing-image nudged elastic bands (NEBs) ran towards the likeliest neighbouring minima. A saddle was sought at each hump, and any that converged was relaxed down both sides, until saddles, or NEBs with no hump, joined the two ends, or a few rounds had run. The lowest hops found are given, with each sort of end in turn. Rates are from harmonic transition-state theory with quantum modes and no thermal expansion, times Skodje and Truhlar's tunnelling factor for a parabolic barrier. A prefactor is one saddle's rate divided by exp(−barrier/kT), so it includes the zero-point energy, which the barrier leaves out. Every method's rate has r²SCAN's prefactor, in which any other mode within 15 cm⁻¹ of zero counts as 15. The modes are the whole cell's, at the lower cutoff. Structures and charges are r²SCAN's. A way that was still unjoined after a few rounds of NEBs was dropped, unless those put it under every joined hop, in which case more were run. In, Ga and Zn count as bonded to O, F or N within 2.65, 2.35 and 2.5 Å, and to Cl within 0.35 more. Two anions are bonded within 2.1 Å, or 2.3 with Cl. A metal's count of O leaves out an added O₂. Its bond to O is broken or made if it passes that length by 0.15 Å on both sides.", "film's_making": "The film is modelled by 8 cubic, periodic and stoichiometric cells of 168 atoms, with no surface and no hydrogen of their own. A learned potential cooled each from a melt, at 10 K/ps from 1,900 to 700 K, in a swollen box that it then released, which left it less dense, with wider voids. r²SCAN relaxed the cells to zero pressure, though a cube keeps a shear stress of about 1 GPa, and aged them: it put a vacancy (neutral, and +2) or a proton at each O, or a hydride beside each metal atom, relaxed, undid that and relaxed again, and kept any form that was over 0.04 eV lower with no O–O or metal–metal bond. A wider search can still find lower ones. A sputtered or ALD film isn't made so, and its structure may differ.", "known_errors": "At 14 sites of seven such defects in two compositions, r²SCAN's search was repeated with about twice the starts and paths. Two, of F and Cl in an O's place, found lower starts and hadn't ended. Of the others' 14 lowest barriers, eight stayed within 0.05 eV, and six fell, by 3 to 23%, so a lower hop is often missed. Converged again in cells four times as large, in r²SCAN at the lower cutoff, 13 barriers moved by 0.06 eV (root mean square; 4% of their mean), and one of them by about 20%. Another, which moves 26 atoms, didn't converge there. At the same structures, 94 r²SCAN barriers, none of them O₂'s, differed in VASP by 0.05 eV (root mean square; 4% of their mean), and the oxide ion's by 9%. Against the RPA at the same structures, 131 barriers of F, Cl, N₂ and the oxide ion differed by 8% in r²SCAN, 4% in HSE06, 5% in DD-PBE0 and 14% in HISS (root mean squares, over their mean of 1.3 eV). These defects' prefactors weren't tested, and nor was the harmonic approximation.", "lab_check": "We know of no measured barrier or rate that is surely this defect's, so these values are unchecked.", "cell": {"atoms": "In24 Ga24 Zn24 O96", "side_Å": 13.27, "film's_density_g/cm³": 5.53}, "site": "cell 6, site 156, an O that was chosen at random, apart from its cell's others", "charges": [{"charge": "−1", "start": {"it_is": "a fluoride ion", "its_anions": [{"atom": "F", "its_metals_(and_how_many_O_each_has)": "Zn at 2.13 Å (4 O), In at 2.16 Å (6 O), In at 2.38 Å (5 O)", "Bader_charge_e": -0.8}]}, "search": "21 relaxations at neighbouring places, 25 NEBs and 33 saddles, some of which may be the same", "hops": [{"hop": "F moves to another place", "its_move_Å": 2.82, "its_metals": {"kept": "none", "lost": "In2Zn", "gained": "In2Zn"}, "saddles_on_the_way": 3, "film's_change": {"furthest_move": "F by 2.82 Å", "move_over_0.5_Å": "1 F, 10 O, 2 In and 1 Ga", "bonds_broken": "4 In–O and 1 Zn–O", "bonds_made": "3 In–O and 1 Zn–O"}, "saddle": {"its_unstable_mode_moves_most": "O", "its_anions": [{"atom": "F", "its_metals_(and_how_many_O_each_has)": "In at 2.15 Å (4 O), Zn at 2.15 Å (4 O), In at 2.16 Å (5 O)", "Bader_charge_e": -0.79}], "moving_O's_metals": "Zn at 1.84 Å (4 O), In at 1.99 Å (6 O)", "atoms_within_3.5_Å_of_the_moving_O_xyz": "O 0.00 0.00 0.00; Zn 0.82 -1.58 0.49; In 0.79 1.82 0.22; F -2.77 0.40 0.07; O -0.96 -2.58 1.05; Zn -1.87 2.11 -0.88; O 1.64 -2.16 -1.24; O 0.00 2.48 -1.69; O -1.39 2.51 0.97; O 2.89 1.07 -0.31; In -0.08 0.85 -3.05; O -0.84 -1.11 -2.87; Zn 2.84 -0.52 -1.53; O 1.48 2.06 2.21", "imaginary_wavenumber_cm⁻¹": 109}, "end": {"it_is": "a fluoride ion", "its_anions": [{"atom": "F", "its_metals_(and_how_many_O_each_has)": "In at 2.14 Å (4 O), In at 2.16 Å (5 O), Zn at 2.25 Å (4 O)", "Bader_charge_e": -0.79}]}, "end_over_the_start_eV": {"r²SCAN": 1.02, "HSE06": 1.03, "DD-PBE0": 1.05, "HISS": 1.1, "HSE06, relaxed": 1.02}, "barrier_eV": {"r²SCAN": 1.28, "HSE06": 1.24, "DD-PBE0": 1.23, "HISS": 1.2, "HSE06, relaxed": 1.24}, "barrier's_range_across_methods": {"eV": 0.08, "percent_of_their_mean": 6}, "zero-point_change_eV": 0.02, "rates": {"100 °C": {"prefactor_THz": 3.7, "log10_of_the_rate_per_second": {"r²SCAN": -4.7, "HSE06": -4.1, "DD-PBE0": -4.0, "HISS": -3.6, "HSE06, relaxed": -4.2}, "range_in_decades": 1.1}, "250 °C": {"prefactor_THz": 4.5, "log10_of_the_rate_per_second": {"r²SCAN": 0.3, "HSE06": 0.7, "DD-PBE0": 0.8, "HISS": 1.1, "HSE06, relaxed": 0.7}, "range_in_decades": 0.8}, "400 °C": {"prefactor_THz": 4.9, "log10_of_the_rate_per_second": {"r²SCAN": 3.1, "HSE06": 3.4, "DD-PBE0": 3.5, "HISS": 3.7, "HSE06, relaxed": 3.4}, "range_in_decades": 0.6}}, "notes": ["Much of the cell rearranges on the way, so its barrier and prefactor may depend strongly on the cell's size."]}, {"hop": "F moves to another place", "its_move_Å": 2.47, "its_metals": {"kept": "Zn", "lost": "In2", "gained": "InGa"}, "saddles_on_the_way": 1, "film's_change": {"furthest_move": "F by 2.47 Å", "move_over_0.5_Å": "1 F, 7 O and 1 Zn", "bonds_broken": "3 In–O and 1 Zn–O", "bonds_made": "1 In–O and 4 Zn–O"}, "saddle": {"its_unstable_mode_moves_most": "F", "its_anions": [{"atom": "F", "its_metals_(and_how_many_O_each_has)": "Zn at 2.09 Å (3 O), In at 2.15 Å (4 O)", "Bader_charge_e": -0.8}], "atoms_within_3.5_Å_of_the_moving_F_xyz": "F 0.00 0.00 0.00; Zn 1.23 0.21 1.67; In -0.27 -1.28 -1.70; O -1.20 0.50 -2.27; O 2.57 -0.35 0.41; O -1.61 -2.23 -0.46; Ga -2.38 -1.18 0.87; O -1.13 -1.32 2.22; O -0.01 1.55 2.47; Ga 2.46 -2.07 -0.20; Zn 2.92 1.21 -0.77; O -3.28 0.29 0.18; In -0.16 2.31 -2.41; O 1.82 1.56 -2.34; Ga -2.87 0.87 -1.54; O 1.48 -2.47 -1.79; In 0.51 3.21 1.19", "imaginary_wavenumber_cm⁻¹": 38}, "end": {"it_is": "a fluoride ion", "its_anions": [{"atom": "F", "its_metals_(and_how_many_O_each_has)": "In at 2.08 Å (4 O), Ga at 2.12 Å (4 O), Zn at 2.25 Å (4 O)", "Bader_charge_e": -0.8}]}, "end_over_the_start_eV": {"r²SCAN": 1.13, "HSE06": 1.02, "DD-PBE0": 1.0, "HISS": 0.99, "HSE06, relaxed": 1.01}, "barrier_eV": {"r²SCAN": 1.34, "HSE06": 1.23, "DD-PBE0": 1.22, "HISS": 1.19, "HSE06, relaxed": 1.21}, "barrier's_range_across_methods": {"eV": 0.15, "percent_of_their_mean": 12}, "zero-point_change_eV": 0.02, "rates": {"100 °C": {"prefactor_THz": 11.0, "log10_of_the_rate_per_second": {"r²SCAN": -5.0, "HSE06": -3.6, "DD-PBE0": -3.4, "HISS": -3.0, "HSE06, relaxed": -3.3}, "range_in_decades": 2.0}, "250 °C": {"prefactor_THz": 13.0, "log10_of_the_rate_per_second": {"r²SCAN": 0.2, "HSE06": 1.3, "DD-PBE0": 1.4, "HISS": 1.7, "HSE06, relaxed": 1.4}, "range_in_decades": 1.4}, "400 °C": {"prefactor_THz": 14.0, "log10_of_the_rate_per_second": {"r²SCAN": 3.2, "HSE06": 4.0, "DD-PBE0": 4.0, "HISS": 4.3, "HSE06, relaxed": 4.1}, "range_in_decades": 1.1}}}], "barriers_of_the_other_hops_that_were_found,_in_r²SCAN_at_the_lower_cutoff_eV": [1.38, 1.4, 1.41, 1.6, 1.64, 1.96, 2.16, 2.37]}], "note_on_the_runs": "A run of rough relaxations has up to four, with the time of all and the steps of the longest.", "run_times": ["rough r²SCAN relaxations of a search, in our DFT code, 6 runs (169 atoms): 116 to 784 s each on 4 vCPUs (AMD EPYC).", "rough r²SCAN bands, with their saddles and descents, in our DFT code, 25 runs (169 atoms): 185 to 6,189 s each on 4 vCPUs (AMD EPYC, AMD EPYC 9755, Intel Xeon).", "r²SCAN saddle search and single point, in our DFT code, 2 runs (169 atoms): 404 to 612 s each on 8 vCPUs (AMD EPYC 9755).", "single points in HSE06, DD-PBE0, HISS, with the search for lower states, in our DFT code, 4 runs (169 atoms): 42 to 55 s each on one H100.", "HSE06 saddle search and single point, in our DFT code, 2 runs (169 atoms): 31 to 47 s each on one H100.", "r²SCAN relaxation and single point, in our DFT code, 2 runs (169 atoms): 284 to 324 s each on 8 vCPUs (AMD EPYC 9755).", "HSE06 relaxation and single point, in our DFT code, 2 runs (169 atoms): 25 to 27 s each on one H100.", "the whole cell's rough r²SCAN force constants, by finite differences, in our DFT code, 3 runs (169 atoms): 213 to 279 s each on one H100."]}